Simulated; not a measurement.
{"what": "One Ar atom of 75 eV hits Si(100)-(2×1), with one F on each dimer atom, along the normal, as an ion from a plasma would", "aimed_at": "a point 0.1 Å from the middle of the widest gap between the top atoms", "series": "Other records change one of the energy, the projectile, the angle, the aim and the surface.", "method": "Born–Oppenheimer dynamics on r²SCAN forces from plane-wave PAW DFT in VASP, at a cutoff of 400 eV, with the PAW files Si_GW, H_GW, F_GW_new and Ar_GW, the Γ point, Gaussian smearing of 0.08 eV and no dipole correction. Our script moved the atoms by velocity Verlet, with a varying time step. The slab was relaxed in r²SCAN, to forces of 0.02 eV/Å, and starts at rest, with no thermal or zero-point motion. The Ar arrives as a neutral atom with 75 eV far from the surface, and stands for an ion that has been neutralised on its way in. The atoms at the slab's back are on weak springs, with friction and a mass of at least 16 daltons, so that they take up the shock as a deep solid would. Atoms over 6.1 Å to the side of the first contact have a weaker friction, which takes up what would have spread sideways, unless the projectile has touched them or they're off their sites. Spin-polarised states are tried as atoms come loose. They're also tried every 70 steps while a bond is broken. If a trial's state is lower, and the atom or group that gains the moment is loose, that gets the difference back as motion, having been pulled back by too high a state. Otherwise the difference is lost. Whatever comes clear of the slab is taken out of the cell, and its energy is corrected for the rest of its way by calculating it and the slab apart. The run ends 60 fs after the last atom had 1 eV or was on its way out, or at a limit of time or steps. It goes on for up to 510 fs after the hardest collision while a halogen, or a projectile heavier than He, is driven in and most of the energy is potential, since it may then rebound. If a bond has changed, an atom other than H is over 2 Å from its place, or the slab has gained or lost an atom, it's then relaxed with its back held, which is a sudden quench.", "surface": "The slab was cut from the bulk crystal, with 7 atomic layers and an H-capped back. The lowest 2 layers and their H are held. For this impact it was repeated sideways, to 2 times the area and thickened by 2.7 Å of its crystal. The cell is Si₁₄₄F₁₆H₃₂, over 236 Å², and 13.2 Å thick. Here only 64 atoms count as its back, and the rest are free.", "known_errors": "This is one trajectory, and no yield or mean. The first collision changes smoothly with the aim and the energy, but what leaves and what damage stays can change wholly with a shift of a few tenths of an Å, as a real surface's vibrations would bring. The surface is undamaged, where one under a plasma is soon disordered. The electrons stay in their ground state, so an ion's neutralisation energy and any heating of the electrons are left out. Along the part of its path that lies no more than 1 Å outside the slab, Lindhard and Scharff's formula puts the projectile's loss to them at 2.9 eV (4% of its energy), which is only a rough guide for so slow an atom. The usual cells' sizes and frictions were tested with the learned potential NEP89 and a ZBL repulsion, on 780 impacts of Ar at 25 to 75 eV on 13 surfaces, against cells of about 800 to 1,500 atoms, which for the amorphous ones were wider but no deeper. The projectile's fate was the same in 97%, and the energy that it kept differed by a mean 0.4% of the impact's. Where either cell lost an atom off its top, both lost as many in about 70%. The counts of broken bonds differed by 28% of their mean. This sort of impact hasn't been checked against measurements.", "depths": "Depths count down from the host's top, which is the highest atom of its own elements in the slab at rest, outside any loose molecule, and are negative above that. Bonds are judged by distance.", "first_atoms_near_the_line_of_flight_in_r²SCAN": [{"atom": "Si", "depth_Å": 1.2, "off_the_line_by_Å": 1.89, "bonded_to": "4 Si", "its_shortest_bond_Å": 2.35}, {"atom": "Si", "depth_Å": 2.46, "off_the_line_by_Å": 0.15, "bonded_to": "4 Si", "its_shortest_bond_Å": 2.37}, {"atom": "Si", "depth_Å": 3.85, "off_the_line_by_Å": 1.84, "bonded_to": "4 Si", "its_shortest_bond_Å": 2.37}, {"atom": "Si", "depth_Å": 6.64, "off_the_line_by_Å": 1.81, "bonded_to": "4 Si", "its_shortest_bond_Å": 2.34}], "outcome_in_r²SCAN": "The Ar hasn't left by the end, when it's 3.2 Å beneath the host's top, with 0.1 eV of kinetic energy. Knocked out through the back: Si. The impact reaches the slab's back, so the slab wasn't relaxed.", "the_trajectory_in_r²SCAN": {"fs": 538, "steps": 278, "the_projectile's_greatest_depth_Å": 3.76, "its_closest_approaches_Å": {"F": 2.7, "Si": 1.27}, "falls_to_a_lower_electronic_state": ["0.10 eV at 50 fs", "0.21 eV at 84 fs, of which 0.21 went back into motion", "0.04 eV at 496 fs"], "what_came_clear": [{"what": "Si", "through": "the back", "clear_after_fs": 89, "from_depths_Å": [8.0], "kinetic_energy_far_away_eV": 45.32, "degrees_from_the_normal": 8, "cost_of_the_rest_of_its_way_when_taken_out_eV": 0.1}], "greatest_kinetic_energy_of_one_of_the_slab's_atoms_eV": {"Si": {"in_the_trajectory": 60.13, "from_a_head-on_collision_of_two_free_atoms": 72.72}, "F": {"in_the_trajectory": 0.18, "from_a_head-on_collision_of_two_free_atoms": 65.53}}, "where_the_energy_is_at_the_end_eV": {"the_motion_of_all_that_left": 45.32, "the_motion_of_all_that_stayed": 3.1, "potential_energy": 14.34, "taken_up_by_friction": 12.09, "lost_in_changes_of_electronic_state": 0.14, "lost_by_the_total's_error": 0.02}, "some_steps": {"columns": ["fs", "the projectile's depth, Å", "its kinetic energy, eV", "its nearest atom, Å", "the slab's kinetic energy, eV", "the potential energy, eV"], "rows": [[0.7, -3.39, 75.03, "F 3.28", 0.0, -0.03], [4.1, -2.74, 75.0, "F 2.96", 0.0, 0.01], [7.5, -2.09, 74.9, "F 2.76", 0.0, 0.1], [10.9, -1.44, 74.8, "F 2.70", 0.0, 0.23], [14.4, -0.79, 74.3, "Si 2.75", 0.01, 0.75], [17.8, -0.14, 72.07, "Si 2.33", 0.02, 2.97], [21.3, 0.51, 65.94, "Si 1.97", 0.21, 8.92], [25.1, 1.15, 47.67, "Si 1.39", 3.04, 24.25], [26.9, 1.39, 25.35, "Si 1.27", 14.94, 35.1], [87.1, 2.97, 0.65, "Si 2.88", 50.52, 22.09], [211.9, 3.58, 0.22, "Si 2.28", 7.95, 17.08], [336.9, 3.14, 0.03, "Si 3.01", 5.11, 15.62], [504.9, 3.45, 0.14, "Si 2.70", 3.53, 14.16]]}}, "the_hardest_collision": {"about": "The step with the greatest force on the projectile, before anything had left. Its potential energy counts from the slab at rest and the projectile far away, and is a single point in each method on r²SCAN's structures. ", "fs": 26.9, "depth_Å": 1.39, "nearest_atom": "Si", "distance_Å": 1.27, "r²SCAN_force_eV_per_Å": 115.1, "the_projectile's_kinetic_energy_eV": 25.35, "potential_energy_eV": {"r²SCAN": 35.1, "r²SCAN+rVV10": 34.93, "PBEsol": 33.91, "RPBE": 35.6}, "the_methods'_spread": "1.69 eV, which is 2% of the impact's energy"}, "starting_structure": {"about": "36 atoms at and beneath the first contact, relaxed in r²SCAN. All places are in Cartesian Å, with x and y from the aim, and z from the host's top. The line of flight crosses x = y = 0 at z = 0.00.", "cell": [[10.872, 10.872, 0.0], [-10.872, 10.872, 0.0], [0.0, 0.0, 27.2]], "r²SCAN_gap_on_these_k-points_eV": 1.16, "atoms": ["F -0.28 2.86 1.52", "F -2.99 0.14 1.52", "F 2.69 -0.11 1.51", "F -0.03 -2.82 1.51", "Si 3.08 -0.49 0.00", "Si 0.36 -3.20 0.00", "Si -0.65 3.24 0.00", "Si -3.37 0.52 0.00", "Si 4.79 -2.20 0.00", "Si 2.07 -4.92 0.00", "Si -2.36 4.95 0.00", "Si -5.08 2.23 0.00", "Si -1.56 1.43 -1.19", "Si 1.16 4.15 -1.19", "Si -4.28 -1.29 -1.19", "Si 1.27 -1.40 -1.20", "Si 3.99 1.32 -1.20", "Si -1.44 -4.12 -1.20", "Si 3.88 -4.00 -1.20", "Si -0.14 0.02 -2.46", "Si 2.57 2.74 -2.46", "Si -2.86 -2.70 -2.46", "Si 2.58 -2.70 -2.67", "Si -2.86 2.73 -2.67", "Si 5.30 0.01 -2.67", "Si -0.14 -5.42 -2.67", "Si 1.22 1.37 -3.85", "Si -1.50 -1.34 -3.85", "Si 3.94 -1.35 -4.00", "Si 1.22 -4.06 -4.00", "Si -1.50 4.09 -4.00", "Si -4.22 1.37 -4.00", "Si 2.55 0.04 -5.28", "Si -0.16 -2.68 -5.28", "Si -0.12 2.71 -5.28", "Si -2.83 -0.01 -5.28"]}, "run_times": ["r²SCAN relaxation in VASP (192 atoms): 1,748 s on 32 vCPUs (AMD EPYC).", "single points of a free atom or molecule in VASP, in several spin states (r²SCAN), 2 runs (1 atoms): 32 to 36 s each on 16 vCPUs (AMD EPYC, Intel Xeon).", "a leg of a r²SCAN trajectory in VASP, 8 runs (193 atoms): 5,208 to 9,103 s each on 32 vCPUs (AMD EPYC, Intel Xeon).", "single points in VASP (r²SCAN, r²SCAN+rVV10, PBEsol, RPBE), 2 runs (192 to 193 atoms): 475 to 603 s each on 32 vCPUs (AMD EPYC, Intel Xeon).", "single points of a free atom or molecule in VASP, in several spin states (r²SCAN, r²SCAN+rVV10, PBEsol, RPBE) (1 atoms): 54 s on 16 vCPUs (AMD EPYC).", "r²SCAN single point in VASP, with Bader's charges by critic2 (192 atoms): 302 s on 32 vCPUs (Intel Xeon)."]}